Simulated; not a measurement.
{"title": "Ordered monolayers of R–SO₃H (R = octadecyl) on bare NiAl(110)", "method": "Plane-wave PAW DFT in VASP 6.6.1, at 0 K with no vibrations. rev-vdW-DF2 relaxed the structures, and r²SCAN+rVV10, optB88-vdW and BEEF-vdW are single points on those. The three vdW-DFs use VASP's recommended PAW datasets at 500 eV, and r²SCAN+rVV10 harder ones at 600 eV. The single points have real-space projectors, a dipole correction and on a metal a finer mesh of k-points than the relaxations. Smearing is Gaussian, of 0.15 eV on a metal and otherwise 0.03, and energies are extrapolated to none. At each density, rigid molecules with extended chains were packed from random starts, the learned potential PET-MAD-S with D3 relaxed and varied the best of those, and DFT relaxed the lowest few. The free molecule is the lowest of up to four conformers, with its chain extended.", "known_errors": "This kind of calculation missed our marks against measured monolayers, each of which was compared at its measured density, or else at the one with the lowest energy per molecule. For 33 layers the change of work function was off by 0.5 to 0.6 eV (69 to 87%, by the functional), mostly too negative, which is about as poor as guessing one value. Only 8 of those were measured from a clean face, and there rev-vdW-DF2 was off by 0.4 eV (56%). The tilts of 22 were off by 23° (109%), mostly too large. The thicknesses of 13 were off by 18%, and the densities of 18 by 19%, both mostly too small. The energies are unchecked. A second, harder search of 55 random layers found a packing over 0.1 eV lower for 3 of them, by up to 0.3 eV (16%). It moved their changes of work function, which depend strongly on the packing, by about 0.14 eV (12%) on average, and by up to 1.6 eV. Finer k-points moved 16 layers' energies by at most 0.02 eV (0.3% on average). The layer is a perfect crystal with at most three molecules in its cell, on a flat face. So small a cell can space the heads unevenly, which overstates a layer's crowding. A real layer has disordered chains, domains and pinholes, and may rebuild the face, as thiolates do on Cu, Ag and Au by binding adatoms. The search started from the stated form of the head, with acidic protons free to move, so another form may be lower. No barrier to forming the layer, or to its falling apart, was calculated. The energies leave out the entropy that a gas loses on binding, and any solvent, so they don't by themselves say which density forms. ", "face": {"name": "bare NiAl(110)", "made": "The slab was cut from the bulk crystal, with 4 atomic layers. The lowest 2 are held at the bulk's places. It keeps the lattice constants of r²SCAN+rVV10, and was relaxed again in each layer's own cell."}, "molecule": {"formula": "C₁₈H₃₈O₃S", "smiles": "OS(=O)(=O)CCCCCCCCCCCCCCCCCC", "R": "octadecyl"}, "equation": "R–SO₃H → RSO₃* + ½ H₂", "notation": "* marks what is on the face, and a negative energy is downhill from the clean face and the gas. A tilt is from the face's normal, and the thickness runs from the clean face's highest atom to each molecule's highest, both other than H, and is averaged over the cell's molecules. The change of work function is that of the vacuum level over the face, against that under the slab.", "layers": [{"molecules_per_nm²": 4.33, "area_per_molecule_Å²": 23.1, "molecules_in_the_cell": 1, "k_points": "9×9", "energy_of_the_equation_per_molecule_eV": {"rev-vdW-DF2": -3.28, "r²SCAN+rVV10": -3.28, "optB88-vdW": -4.08, "BEEF-vdW": -2.92}, "energy_per_area_in_rev-vdW-DF2_eV_per_nm²": -14.2, "change_of_work_function_eV": {"rev-vdW-DF2": -1.41, "r²SCAN+rVV10": -1.49, "optB88-vdW": -1.4, "BEEF-vdW": -1.32}, "work_function_of_the_clean_slab_eV": {"rev-vdW-DF2": 4.96, "r²SCAN+rVV10": 4.9, "optB88-vdW": 4.91, "BEEF-vdW": 4.93}, "tilt_of_each_tail_degrees": [37], "thickness_Å": 21.5, "gauche_bonds_within_the_cell's_tails": 0, "each_molecule's_bonds_to_the_face_Å": ["O–Al 1.92, O–Al 1.93"], "packings_relaxed_with_the_potential": 80, "DFT's_other_packings_above_it_eV_per_molecule": [0.09, 0.2]}, {"molecules_per_nm²": 3.46, "area_per_molecule_Å²": 28.9, "molecules_in_the_cell": 2, "k_points": "4×8", "energy_of_the_equation_per_molecule_eV": {"rev-vdW-DF2": -3.26, "r²SCAN+rVV10": -3.29, "optB88-vdW": -4.06, "BEEF-vdW": -2.71}, "energy_per_area_in_rev-vdW-DF2_eV_per_nm²": -11.3, "change_of_work_function_eV": {"rev-vdW-DF2": -0.66, "r²SCAN+rVV10": -0.73, "optB88-vdW": -0.64, "BEEF-vdW": -0.58}, "work_function_of_the_clean_slab_eV": {"rev-vdW-DF2": 4.93, "r²SCAN+rVV10": 4.88, "optB88-vdW": 4.89, "BEEF-vdW": 4.9}, "tilt_of_each_tail_degrees": [53, 54], "thickness_Å": 16.9, "gauche_bonds_within_the_cell's_tails": 0, "each_molecule's_bonds_to_the_face_Å": ["O–Al 1.90, O–Al 1.93", "O–Al 1.90, O–Al 1.93"], "packings_relaxed_with_the_potential": 80, "DFT's_other_packings_above_it_eV_per_molecule": [0.11, 0.33]}], "between_the_densities": {"molecules_per_nm²_with_the_lowest_energy_per_molecule": {"rev-vdW-DF2": 4.33, "r²SCAN+rVV10": 3.46, "optB88-vdW": 4.33, "BEEF-vdW": 4.33}, "one_density_is_within_0.05_eV_of_the_lowest_in_every_method": true, "energy_of_each_added_molecule_eV": {"from 3.46 to 4.33 per nm²": {"rev-vdW-DF2": -3.4, "r²SCAN+rVV10": -3.2, "optB88-vdW": -4.1, "BEEF-vdW": -3.8}}, "note": "An added molecule's energy is a small difference between two layers, which magnifies their errors several times."}, "structure_of_one_layer": {"molecules_per_nm²": 4.33, "cell_Å": [[-2.857, 4.041, 0.0], [-2.857, -4.041, 0.0], [0.0, 0.0, 54.0]], "atoms_Å": ["Ni -2.86 2.02 1.00 held", "Al -4.29 0.00 1.00 held", "Ni 0.00 0.00 3.02 held", "Al -1.43 -2.02 3.02 held", "Ni -2.86 -2.02 5.05", "Al -1.43 -0.00 5.02", "Ni -2.87 -0.01 6.90", "Al -1.42 2.02 7.39", "Ni -2.86 -2.02 1.00 held", "Al -1.43 0.00 1.00 held", "Ni -2.86 0.00 3.02 held", "Al -1.43 2.02 3.02 held", "Ni -2.86 2.02 5.12", "Al -4.29 -0.00 5.01", "Ni 0.01 0.01 6.90", "Al -1.44 -2.01 7.37", "O -2.90 0.54 10.85", "S -2.88 1.80 10.14", "O -1.63 1.98 9.31", "O -4.10 2.02 9.28", "C -2.90 3.14 11.32", "C -1.92 2.88 12.46", "C -1.91 4.04 13.46", "C -0.80 3.89 14.50", "C -0.77 5.02 15.53", "C 0.39 4.89 16.52", "C 0.43 6.02 17.55", "C 1.59 5.90 18.54", "C 1.63 7.03 19.57", "C 2.79 6.91 20.56", "C 2.83 8.03 21.59", "C 4.00 7.90 22.57", "C 4.05 9.01 23.62", "C 5.21 8.86 24.59", "C 5.28 9.97 25.65", "C 6.44 9.80 26.63", "C 6.51 10.89 27.70", "C 7.68 10.70 28.66", "H -3.95 3.20 11.65", "H -2.66 4.05 10.74", "H -0.91 2.74 12.05", "H -2.20 1.95 12.98", "H -2.89 4.11 13.97", "H -1.78 4.99 12.92", "H -0.91 2.92 15.02", "H 0.17 3.85 13.97", "H -0.70 5.99 15.01", "H -1.73 5.04 16.09", "H 0.32 3.92 17.05", "H 1.34 4.87 15.97", "H -0.53 6.04 18.12", "H 0.48 7.00 17.03", "H 2.54 5.89 17.98", "H 1.53 4.93 19.06", "H 0.67 7.05 20.13", "H 1.69 8.01 19.05", "H 2.73 5.93 21.07", "H 3.74 6.89 19.99", "H 1.88 8.05 22.16", "H 2.89 9.01 21.08", "H 3.94 6.92 23.08", "H 4.95 7.89 22.01", "H 3.10 9.03 24.19", "H 4.11 10.00 23.11", "H 5.15 7.88 25.09", "H 6.17 8.85 24.03", "H 4.32 9.98 26.22", "H 5.35 10.95 25.16", "H 7.39 9.79 26.06", "H 6.37 8.81 27.11", "H 6.58 11.88 27.21", "H 5.56 10.89 28.27", "H 8.64 10.70 28.12", "H 7.60 9.73 29.19", "H 7.72 11.50 29.42"]}, "run_times": ["rev-vdW-DF2 relaxation of a molecule in VASP, with the learned potential PET-MAD-S choosing the steps, 3 runs (60 atoms): 833 to 1,070 s each on 32 vCPUs (AMD EPYC).", "single points of a molecule in VASP, in rev-vdW-DF2, optB88-vdW, BEEF-vdW (60 atoms): 626 s on 32 vCPUs (AMD EPYC).", "single points of a molecule in VASP, in r²SCAN+rVV10 (60 atoms): 760 s on 32 vCPUs (AMD EPYC).", "rev-vdW-DF2 relaxation of a molecule in VASP, with the learned potential PET-MAD-S choosing the steps (2 atoms): 160 s on 8 vCPUs (AMD EPYC).", "single points of a molecule in VASP, in rev-vdW-DF2, optB88-vdW, BEEF-vdW (2 atoms): 206 s on 8 vCPUs (AMD EPYC).", "single points of a molecule in VASP, in r²SCAN+rVV10 (2 atoms): 183 s on 8 vCPUs (AMD EPYC).", "search over packings with the learned potential PET-MAD-S and D3 (75 atoms): 343 s on 16 vCPUs (AMD EPYC).", "rev-vdW-DF2 relaxation in VASP, with the learned potential PET-MAD-S choosing the steps, 6 runs (75 to 158 atoms): 2,658 to 12,965 s each on 32 vCPUs (AMD EPYC).", "rev-vdW-DF2 relaxation in VASP, with the learned potential PET-MAD-S choosing the steps, 4 runs (16 to 40 atoms): 719 to 2,014 s each on 16 vCPUs (AMD EPYC, Intel Xeon).", "single points in VASP, in rev-vdW-DF2, optB88-vdW, BEEF-vdW, 2 runs (75 to 158 atoms): 2,003 to 4,501 s each on 32 vCPUs (AMD EPYC, Intel Xeon).", "single points in VASP, in r²SCAN+rVV10, 4 runs (16 to 158 atoms): 2,623 to 17,068 s each on 32 vCPUs (AMD EPYC, Intel Xeon).", "single points in VASP, in rev-vdW-DF2, with spin, 2 runs (75 to 158 atoms): 856 to 1,458 s each on 32 vCPUs (AMD EPYC).", "single points in VASP, in rev-vdW-DF2, optB88-vdW, BEEF-vdW, 2 runs (16 to 40 atoms): 2,083 to 6,000 s each on 16 vCPUs (AMD EPYC).", "search over packings with the learned potential PET-MAD-S and D3 (158 atoms): 1,633 s on 32 vCPUs (AMD EPYC)."]}